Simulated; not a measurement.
{"formula": "Sr3Si5", "space_group": "P-62m", "property": "plasma frequency and Fermi velocity", "method": {"name": "r²SCAN", "program": "The DFT code and BoltzTraP2 26.3.1", "known_error": "In our tests on 28 metals, its plasma frequencies missed the measured ones by 13% in the median and were mostly too high, most of all in the magnets Fe and FeSn, at 1.7 and 2.6 times the measured."}, "notes": ["BoltzTraP2 interpolated the bands from 231 irreducible k-points. The sums over the Fermi surface are at 300 K, without spin–orbit coupling. The plasma frequency is Drude's, unscreened. All electrons are taken to have one mean free path λ, which isn't calculated. Correlations that make electrons heavier are left out."], "caution": "The crystal's structure or ground state is in some doubt; see the notes after the results.", "values": {"plasma_frequency_eV": 2.51, "rms_fermi_velocity_1e5_m_per_s": 4.27, "resistivity_times_mean_free_path_1e-16_ohm_m2": 35.8, "lowest_plasma_frequency_eV": 2.42, "highest_plasma_frequency_eV": 2.68, "resistivity_times_mean_free_path_along_best_axis_1e-16_ohm_m2": 31.6, "resistivity_times_mean_free_path_along_worst_axis_1e-16_ohm_m2": 38.3}, "structure": {"cell": {"a": 7.193, "c": 4.545}, "sites": [["Sr", "3f", 0.3282, 0, 0], ["Si", "2d", "1/3", "2/3", 0.5], ["Si", "3g", 0.6595, 0, 0.5]], "relaxed_in": "r²SCAN", "starting_structure": "a guess, made by putting other elements into another crystal's structure, and relaxing or resizing it with learned potentials"}, "ground_state": {"method": "r²SCAN", "program": "dft", "energy_above_hull_meV_per_atom": 12, "magnetic_order": "none"}, "notes_on_the_results": {"notes": ["The plasma frequency is 2.42 eV in the ab plane and 2.68 along c, with a root mean square of 2.51. On their own k-mesh, these sums have 0.34 states per eV and atom at the Fermi level.", "The resistivity times λ is 38.3 × 10⁻¹⁶ Ω m² in the ab plane and 31.6 along c, with a harmonic mean of 35.8.", "The remaining notes are on the crystal's structure and ground state.", "Learned potentials relaxed some other structures of this formula and put them higher, and DFT didn't calculate them, so one may still be lower."]}, "run_times": {"this_property": ["r²SCAN single point with band energies, 2 runs (8 atoms, 324 k-points): 12 s (bands at 48 k-points) and 14 s (bands at 96 k-points) on 4 vCPUs (AMD EPYC).", "r²SCAN single point with band energies, 3 runs (8 atoms, 324 k-points): from 9 s (bands at 231 k-points) to 12 s (bands at 320 k-points) on 16 vCPUs (AMD EPYC), summing to 33 s.", "BoltzTraP2, band interpolation and Boltzmann transport, 3 runs (8 atoms): from 2 s (2 bands, 48 irreducible k-points) to 3 s (2 bands, 231 irreducible k-points) on 4 vCPUs, summing to 8 s.", "Together these used 11 vCPU-minutes."]}}